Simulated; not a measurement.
{"formula": "AcAg(SeO4)2", "space_group": "P-1", "property": "orbital make-up of the electronic states", "method": {"name": "r²SCAN, with Löwdin's projections of the states", "program": "our DFT code", "known_error": "In our tests on 61 crystals, our DFT code and VASP agreed within 0.05 eV on a centre and 1 point on a share nine times in ten, but another choice of orbitals often changes a share by 10 to 60% of itself, and typically moves a centre by 0.1 eV, or by 0.3 for an early metal's d and 0.7 for a metal's p."}, "notes": ["Our DFT code projects the states on free atoms' orbitals, made orthogonal by Löwdin's method, and our own script averages over energy, so counts and shares are approximate.", "A shell's centre is the mean energy of the middle 80% of its filled states, over all its element's atoms, and its marks are the means around their 10% and 90% points. Its count includes its share of the bonds, so a formally empty shell has one too.", "What a shell has below the lowest energy that is counted, as in the 2s bands of N, O and F, is left out, so its count can be short.", "Energies are from the valence-band top, and states are counted down to −12 eV. A shell may have gaps between its marks, so its centre is a mean and needn't be a level. Weight in a distant band can pull a mark far out, and the centre too.", "The shares of the highest filled and the lowest empty state are means over any states that are degenerate with them. Those within 0.3 eV can differ, since a flatter band nearby can outweigh that state.", "The d shell of Ac is wide enough to take in part of the neighbours' states, so its weight in the filled states can be too high.", "The f shell of Ac is empty in the free atom, so its count is mixed in from other states, and its weight in the filled states depends much on the projection.", "These states are calculated without spin–orbit coupling, which would split Se 4p.", "The remaining notes are on the crystal's structure and ground state.", "r²SCAN puts Cu's and Ag's filled d levels too high, so such a compound's gap is typically 0.8 to 1.5 eV too narrow, and can close."], "caution": "Some of these results are doubtful; see the notes after them.", "structure": {"cell": {"a": 6.893, "b": 7.413, "c": 7.08, "alpha": 88.68, "beta": 75.32, "gamma": 86.96}, "sites": [["Ag", "2i", 0.0982, 0.1576, 0.2161], ["Ac", "2i", 0.3771, 0.6786, 0.2795], ["Se", "2i", 0.1227, 0.333, 0.6965], ["Se", "2i", 0.3868, 0.827, 0.8087], ["O", "2i", 0.0152, 0.1781, 0.5993], ["O", "2i", 0.0567, 0.5083, 0.2333], ["O", "2i", 0.2277, 0.2587, 0.8699], ["O", "2i", 0.2237, 0.8818, 1.0149], ["O", "2i", 0.2685, 0.7935, 0.6395], ["O", "2i", 0.3208, 0.4089, 0.533], ["O", "2i", 0.439, 0.0271, 0.2692], ["O", "2i", 0.5045, 0.362, 0.1258]], "relaxed_in": "r²SCAN", "starting_structure": "a guess, made by putting other elements into another crystal's structure, and relaxing or resizing it with learned potentials"}, "values": {"filled_shells": {"Ag 4d": {"electrons_per_atom": 9.9, "centre_eV": -0.61, "lower_mark_eV": -2.3, "upper_mark_eV": -0.1}, "Ac 6d": {"electrons_per_atom": 1.0, "centre_eV": -4.22, "lower_mark_eV": -7.6, "upper_mark_eV": -2.0}, "Ac 5f": {"electrons_per_atom": 0.4, "centre_eV": -3.63, "lower_mark_eV": -7.1, "upper_mark_eV": -1.7}, "Se 4p": {"electrons_per_atom": 1.4, "centre_eV": -6.31, "lower_mark_eV": -6.8, "upper_mark_eV": -4.9}, "O 2p": {"electrons_per_atom": 4.8, "centre_eV": -3.22, "lower_mark_eV": -6.6, "upper_mark_eV": -1.5}}, "shares_within_0.3_eV_of_the_valence_band_top_percent": {"Ag 4d": 76, "O 2p": 21, "the rest": 2}, "shares_within_0.3_eV_of_the_conduction_band_bottom_percent": {"O 2p": 24, "Ac 6d": 1, "the rest": 75}, "shares_of_the_highest_filled_state_percent": {"Ag 4d": 73, "O 2p": 25, "the rest": 2}, "shares_of_the_lowest_empty_state_percent": {"O 2p": 21, "the rest": 78}}, "ground_state": {"method": "r²SCAN", "program": "our DFT code", "energy_above_hull_meV_per_atom": 0, "magnetic_order": "none"}, "notes_on_the_results": {"notes": ["The rest of the states lies in shells that aren't named, such as most elements' outer s, or in no orbital, as between the atoms. At the conduction-band bottom it is so large that the named shells are a poor description. Most metals' empty p shells aren't projected on, so their neighbours' counts and shares take in part of that weight.", "The remaining notes are on the crystal's structure and ground state.", "The crystal's relaxation moved far from the starting structure."]}, "run_times": {"this_property": ["Our DFT code, r²SCAN single point with density of states (24 atoms, 4×4×4 k-mesh, 576-point k-mesh for the density of states): 2.2 min on 16 vCPUs (Intel Xeon)."]}}